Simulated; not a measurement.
{"title": "Ordered monolayers of R–SH (R = dodecyl) on bare Ni(111)", "method": "Plane-wave PAW DFT in VASP 6.6.1, at 0 K with no vibrations. rev-vdW-DF2 relaxed the structures, and r²SCAN+rVV10, optB88-vdW and BEEF-vdW are single points on those. The three vdW-DFs use VASP's recommended PAW datasets at 500 eV, and r²SCAN+rVV10 harder ones at 600 eV. The single points have real-space projectors, a dipole correction and on a metal a finer mesh of k-points than the relaxations. Smearing is Gaussian, of 0.15 eV on a metal and otherwise 0.03, and energies are extrapolated to none. At each density, rigid molecules with extended chains were packed from random starts, the learned potential PET-MAD-S with D3 relaxed and varied the best of those, and DFT relaxed the lowest few. The free molecule is the lowest of up to four conformers, with its chain extended. The face is a ferromagnet, with collinear spins.", "known_errors": "This kind of calculation missed our marks against measured monolayers, each of which was compared at its measured density, or else at the one with the lowest energy per molecule. For 33 layers the change of work function was off by 0.5 to 0.6 eV (69 to 87%, by the functional), mostly too negative, which is about as poor as guessing one value. Only 8 of those were measured from a clean face, and there rev-vdW-DF2 was off by 0.4 eV (56%). The tilts of 22 were off by 23° (109%), mostly too large. The thicknesses of 13 were off by 18%, and the densities of 18 by 19%, both mostly too small. The energies are unchecked. A second, harder search of 55 random layers found a packing over 0.1 eV lower for 3 of them, by up to 0.3 eV (16%). It moved their changes of work function, which depend strongly on the packing, by about 0.14 eV (12%) on average, and by up to 1.6 eV. Finer k-points moved 16 layers' energies by at most 0.02 eV (0.3% on average). The layer is a perfect crystal with at most three molecules in its cell, on a flat face. So small a cell can space the heads unevenly, which overstates a layer's crowding. A real layer has disordered chains, domains and pinholes, and may rebuild the face, as thiolates do on Cu, Ag and Au by binding adatoms. The search started from the stated form of the head, with acidic protons free to move, so another form may be lower. No barrier to forming the layer, or to its falling apart, was calculated. The energies leave out the entropy that a gas loses on binding, and any solvent, so they don't by themselves say which density forms. ", "face": {"name": "bare Ni(111)", "made": "The slab was cut from the bulk crystal, with 4 atomic layers. The lowest 2 are held at the bulk's places. It keeps the lattice constants of r²SCAN+rVV10, and was relaxed again in each layer's own cell."}, "molecule": {"formula": "C₁₂H₂₆S", "smiles": "SCCCCCCCCCCCC", "R": "dodecyl"}, "equation": "R–SH → RS* + ½ H₂", "notation": "* marks what is on the face, and a negative energy is downhill from the clean face and the gas. A tilt is from the face's normal, and the thickness runs from the clean face's highest atom to each molecule's highest, both other than H, and is averaged over the cell's molecules. The change of work function is that of the vacuum level over the face, against that under the slab. The change of moment is the whole cell's spin less the clean slab's, and is uncertain by about 0.2 μB, a third of a thiolate's.", "layers": [{"molecules_per_nm²": 5.5, "area_per_molecule_Å²": 18.2, "molecules_in_the_cell": 2, "k_points": "5×10, and 4×7 in r²SCAN+rVV10", "energy_of_the_equation_per_molecule_eV": {"rev-vdW-DF2": -2.62, "r²SCAN+rVV10": -2.78, "optB88-vdW": -3.0, "BEEF-vdW": -1.9}, "energy_per_area_in_rev-vdW-DF2_eV_per_nm²": -14.4, "change_of_work_function_eV": {"rev-vdW-DF2": -1.76, "r²SCAN+rVV10": -1.58, "optB88-vdW": -1.69, "BEEF-vdW": -1.55}, "change_of_moment_per_molecule_μB": {"rev-vdW-DF2": -0.3, "r²SCAN+rVV10": -0.3, "optB88-vdW": -0.3, "BEEF-vdW": -0.3}, "work_function_of_the_clean_slab_eV": {"rev-vdW-DF2": 5.37, "r²SCAN+rVV10": 5.02, "optB88-vdW": 5.39, "BEEF-vdW": 5.28}, "tilt_of_each_tail_degrees": [23, 22], "thickness_Å": 16.0, "gauche_bonds_within_the_cell's_tails": 0, "each_molecule's_bonds_to_the_face_Å": ["S–Ni 2.17, S–Ni 2.21, S–Ni 2.76", "S–Ni 2.16, S–Ni 2.19, S–Ni 2.45"], "packings_relaxed_with_the_potential": 80, "DFT's_other_packings_above_it_eV_per_molecule": [0.07, 0.31], "doubts": ["Some of these results are doubtful; see the notes after them."], "notes_on_the_results": {"doubts": ["The layer's relaxation hadn't ended, at a largest force of 0.09 eV/Å."]}}, {"molecules_per_nm²": 4.81, "area_per_molecule_Å²": 20.8, "molecules_in_the_cell": 1, "k_points": "10×10, and 7×7 in r²SCAN+rVV10", "energy_of_the_equation_per_molecule_eV": {"rev-vdW-DF2": -2.59, "r²SCAN+rVV10": -2.72, "optB88-vdW": -2.96, "BEEF-vdW": -1.97}, "energy_per_area_in_rev-vdW-DF2_eV_per_nm²": -12.4, "change_of_work_function_eV": {"rev-vdW-DF2": -1.59, "r²SCAN+rVV10": -1.42, "optB88-vdW": -1.54, "BEEF-vdW": -1.39}, "change_of_moment_per_molecule_μB": {"rev-vdW-DF2": -0.4, "r²SCAN+rVV10": -0.2, "optB88-vdW": -0.4, "BEEF-vdW": -0.3}, "work_function_of_the_clean_slab_eV": {"rev-vdW-DF2": 5.38, "r²SCAN+rVV10": 5.0, "optB88-vdW": 5.39, "BEEF-vdW": 5.28}, "tilt_of_each_tail_degrees": [33], "thickness_Å": 14.9, "gauche_bonds_within_the_cell's_tails": 0, "each_molecule's_bonds_to_the_face_Å": ["S–Ni 2.18, S–Ni 2.19, S–Ni 2.73"], "packings_relaxed_with_the_potential": 57, "DFT's_other_packings_above_it_eV_per_molecule": [0.02, 0.03]}, {"molecules_per_nm²": 3.85, "area_per_molecule_Å²": 26.0, "molecules_in_the_cell": 1, "k_points": "7×10, and 5×8 in r²SCAN+rVV10", "energy_of_the_equation_per_molecule_eV": {"rev-vdW-DF2": -2.6, "r²SCAN+rVV10": -2.75, "optB88-vdW": -2.92, "BEEF-vdW": -1.94}, "energy_per_area_in_rev-vdW-DF2_eV_per_nm²": -10.0, "change_of_work_function_eV": {"rev-vdW-DF2": -1.93, "r²SCAN+rVV10": -1.89, "optB88-vdW": -1.89, "BEEF-vdW": -1.76}, "change_of_moment_per_molecule_μB": {"rev-vdW-DF2": -0.5, "r²SCAN+rVV10": -0.3, "optB88-vdW": -0.4, "BEEF-vdW": -0.4}, "work_function_of_the_clean_slab_eV": {"rev-vdW-DF2": 5.37, "r²SCAN+rVV10": 5.0, "optB88-vdW": 5.39, "BEEF-vdW": 5.28}, "tilt_of_each_tail_degrees": [47], "thickness_Å": 12.2, "gauche_bonds_within_the_cell's_tails": 0, "each_molecule's_bonds_to_the_face_Å": ["S–Ni 2.16, S–Ni 2.20, S–Ni 2.20"], "packings_relaxed_with_the_potential": 58, "DFT's_other_packings_above_it_eV_per_molecule": [0.06, 0.17]}], "between_the_densities": {"molecules_per_nm²_with_the_lowest_energy_per_molecule": {"rev-vdW-DF2": 5.5, "r²SCAN+rVV10": 5.5, "optB88-vdW": 5.5, "BEEF-vdW": 4.81}, "one_density_is_within_0.05_eV_of_the_lowest_in_every_method": false, "energy_of_each_added_molecule_eV": {"from 3.85 to 4.81 per nm²": {"rev-vdW-DF2": -2.5, "r²SCAN+rVV10": -2.6, "optB88-vdW": -3.2, "BEEF-vdW": -2.1}, "from 4.81 to 5.50 per nm²": {"rev-vdW-DF2": -2.8, "r²SCAN+rVV10": -3.2, "optB88-vdW": -3.2, "BEEF-vdW": -1.4}}, "note": "An added molecule's energy is a small difference between two layers, which magnifies their errors several times."}, "structure_of_one_layer": {"molecules_per_nm²": 4.81, "cell_Å": [[-2.45, 4.244, 0.0], [-4.901, 0.0, 0.0], [0.0, 0.0, 42.0]], "atoms_Å": ["Ni -3.68 3.54 1.00 held", "Ni -2.45 2.83 3.00 held", "Ni -6.13 2.12 5.06", "Ni -4.92 1.45 7.12", "Ni -2.45 1.41 1.00 held", "Ni -1.23 0.71 3.00 held", "Ni -7.35 4.25 5.00", "Ni -6.13 3.56 6.99", "Ni -6.13 3.54 1.00 held", "Ni -4.90 2.83 3.00 held", "Ni -3.68 2.12 5.03", "Ni -2.44 1.46 7.13", "Ni -4.90 1.41 1.00 held", "Ni -3.68 0.71 3.00 held", "Ni -4.90 4.26 5.01", "Ni -3.68 3.57 6.98", "S -1.24 -2.99 8.91", "C -1.48 -1.45 9.95", "C -0.73 -1.51 11.27", "C -1.05 -0.26 12.10", "C -0.37 -0.20 13.47", "C -0.74 1.07 14.23", "C -0.10 1.19 15.61", "C -0.49 2.48 16.34", "C 0.14 2.63 17.72", "C -0.26 3.92 18.43", "C 0.34 4.08 19.83", "C -0.07 5.38 20.51", "C 0.50 5.54 21.92", "H -2.57 -1.38 10.10", "H -1.16 -0.57 9.37", "H 0.36 -1.58 11.08", "H -1.01 -2.43 11.83", "H -0.77 0.63 11.51", "H -2.14 -0.20 12.24", "H -0.65 -1.09 14.07", "H 0.73 -0.26 13.35", "H -0.45 1.95 13.62", "H -1.84 1.12 14.33", "H 1.01 1.14 15.52", "H -0.38 0.32 16.23", "H -1.59 2.52 16.43", "H -0.20 3.35 15.71", "H -0.14 1.76 18.35", "H 1.25 2.58 17.64", "H -1.36 3.97 18.50", "H 0.04 4.78 17.80", "H 1.45 4.04 19.76", "H 0.04 3.22 20.46", "H -1.18 5.43 20.56", "H 0.24 6.24 19.88", "H 1.61 5.51 21.90", "H 0.16 4.73 22.58", "H 0.20 6.50 22.37"]}, "run_times": ["rev-vdW-DF2 relaxation of a molecule in VASP, with the learned potential PET-MAD-S choosing the steps, 2 runs (39 atoms): 254 to 431 s each on 32 vCPUs (AMD EPYC).", "single points of a molecule in VASP, in rev-vdW-DF2, optB88-vdW, BEEF-vdW (39 atoms): 370 s on 32 vCPUs (AMD EPYC).", "single points of a molecule in VASP, in r²SCAN+rVV10 (39 atoms): 375 s on 32 vCPUs (AMD EPYC).", "rev-vdW-DF2 relaxation of a molecule in VASP, with the learned potential PET-MAD-S choosing the steps (2 atoms): 160 s on 8 vCPUs (AMD EPYC).", "single points of a molecule in VASP, in rev-vdW-DF2, optB88-vdW, BEEF-vdW (2 atoms): 206 s on 8 vCPUs (AMD EPYC).", "single points of a molecule in VASP, in r²SCAN+rVV10 (2 atoms): 183 s on 8 vCPUs (AMD EPYC).", "search over packings with the learned potential PET-MAD-S and D3 (104 atoms): 722 s on 32 vCPUs (AMD EPYC).", "rev-vdW-DF2 relaxation in VASP, with the learned potential PET-MAD-S choosing the steps, 13 runs (54 to 104 atoms): 4,966 to 39,120 s each on 32 vCPUs (AMD EPYC, Intel Xeon).", "rev-vdW-DF2 relaxation in VASP, with the learned potential PET-MAD-S choosing the steps, 7 runs (16 to 28 atoms): 1,284 to 5,487 s each on 16 vCPUs (AMD EPYC).", "single points in VASP, in rev-vdW-DF2, optB88-vdW, BEEF-vdW, with spin, 8 runs (16 to 104 atoms): 2,346 to 8,883 s each on 32 vCPUs (AMD EPYC, Intel Xeon).", "single points in VASP, in r²SCAN+rVV10, with spin, 6 runs (16 to 104 atoms): 5,152 to 19,752 s each on 32 vCPUs (AMD EPYC).", "search over packings with the learned potential PET-MAD-S and D3, 2 runs (54 to 58 atoms): 215 to 265 s each on 16 vCPUs (AMD EPYC)."]}